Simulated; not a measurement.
{"series": "Wet etching of GeH₂(SiH₃)–SiH₃ by water", "what_changes": "the number of explicit waters", "about": "These values are gathered from the members' own records, and the series may have further members that aren't given here. A pair of members is compared in the methods that have both. The methods disagree on it if two put it in opposite orders, each by more than any stated margin, and it's otherwise too close to tell if one is within that margin. Signs are counted likewise. A percentage is null where the mean size is within the margin. Agreement between methods doesn't show that they're right.", "quantities": [{"quantity": "the free-energy barrier at 25 °C, in kJ/mol, as the largest rise from the separate reactants, their complex or an intermediate", "methods_and_checks": ["Each cluster is a free molecule, whose name gives the bond that breaks after a dash, or as atoms 1 and 2 of its SMILES, and one step's rate isn't a film's etch rate. The functionals' values are def2-TZVPD single points by PySCF 2.15.1, in SMD water unless another continuum is named, on B3LYP-D4's structures, which a learned potential proposed, and with B3LYP-D4's vibrations. Any CCSD(T) is Psi4 1.11's DLPNO, with MP2's correction to the basis limit and ωB97M-V's solvation. The separate reactants are the cluster alone, and the etchant with its waters, each at 1 mol/L but for water, which is pure. Every method's barrier is along the path whose top is the lowest found by ωB97M-V, though it may start from a minimum beside that path, and every method's highest free energy is on that same path, which needn't be the lowest by the other methods. These calculations missed their check against measurements. ωB97M-V's barriers are 13 kJ/mol (17%) off on average for molecules in water, and order 49 of 53 clearly different pairs rightly, but its differences are about as far off as the measured ones are large. Against films' etch rates it's 27 kJ/mol (30%) off for Si, Ge and their compounds, and 44 (54%) too low for metals' oxides. It orders only 24 of 35 clear pairs of films rightly, and wrongly makes nitride faster than silica in dilute HF, and Ge slower than Si in H₂O₂."], "members": [{"member": "no further water molecules", "note": "Direct.", "ωB97M-V": 214.6, "PBE0-D3(BJ)": 209.9, "r²SCAN-D4": 210.3, "LC-ωPBE-D3(BJ)": 232.1, "CCSD(T)": 230.1, "ωB97M-V in C-PCM": 219.3}, {"member": "1 further water molecule", "note": "Direct.", "ωB97M-V": 207.6, "PBE0-D3(BJ)": 201.0, "r²SCAN-D4": 201.2, "LC-ωPBE-D3(BJ)": 222.7, "CCSD(T)": 224.3, "ωB97M-V in C-PCM": 210.1}, {"member": "2 further water molecules", "note": "Direct.", "ωB97M-V": 209.7, "PBE0-D3(BJ)": 201.6, "r²SCAN-D4": 201.7, "LC-ωPBE-D3(BJ)": 224.0, "CCSD(T)": 227.9, "ωB97M-V in C-PCM": 216.2}, {"member": "3 further water molecules", "note": "Direct.", "ωB97M-V": 194.4, "PBE0-D3(BJ)": 195.4, "r²SCAN-D4": 197.2, "LC-ωPBE-D3(BJ)": 207.0, "CCSD(T)": 211.4, "ωB97M-V in C-PCM": 205.0}, {"member": "4 further water molecules", "note": "Direct. Its record lists a doubt.", "ωB97M-V": 196.8, "PBE0-D3(BJ)": 198.0, "r²SCAN-D4": 199.5, "LC-ωPBE-D3(BJ)": 209.0, "ωB97M-V in C-PCM": 216.4}, {"member": "6 further water molecules", "note": "Direct. Its record lists a doubt.", "ωB97M-V": 191.1, "PBE0-D3(BJ)": 186.6, "r²SCAN-D4": 186.1, "LC-ωPBE-D3(BJ)": 199.1, "ωB97M-V in C-PCM": 204.5}], "agreement": {"margin": 4.0, "all methods": {"on_each_member's_sign": {"agree": 6, "disagree": 0}, "on_each_pair's_order": {"agree": 7, "disagree": 1, "too_close_to_tell": 7}}, "PBE0-D3(BJ) against ωB97M-V": {"on_each_member's_sign": {"agree": 6, "disagree": 0}, "on_each_pair's_order": {"agree": 10, "disagree": 0, "too_close_to_tell": 5}, "mean_difference": -3.62, "mean_absolute_difference_as_percent_of_the_mean_size": 2.1, "mean_absolute_difference_in_changes_between_members_as_percent_of_their_mean_size": 39.9}, "r²SCAN-D4 against ωB97M-V": {"on_each_member's_sign": {"agree": 6, "disagree": 0}, "on_each_pair's_order": {"agree": 9, "disagree": 0, "too_close_to_tell": 6}, "mean_difference": -3.03, "mean_absolute_difference_as_percent_of_the_mean_size": 2.4, "mean_absolute_difference_in_changes_between_members_as_percent_of_their_mean_size": 47.1}, "LC-ωPBE-D3(BJ) against ωB97M-V": {"on_each_member's_sign": {"agree": 6, "disagree": 0}, "on_each_pair's_order": {"agree": 12, "disagree": 0, "too_close_to_tell": 3}, "mean_difference": 13.3, "mean_absolute_difference_as_percent_of_the_mean_size": 6.6, "mean_absolute_difference_in_changes_between_members_as_percent_of_their_mean_size": 33.2}, "ωB97M-V in C-PCM against ωB97M-V": {"on_each_member's_sign": {"agree": 6, "disagree": 0}, "on_each_pair's_order": {"agree": 8, "disagree": 1, "too_close_to_tell": 6}, "mean_difference": 9.55, "mean_absolute_difference_as_percent_of_the_mean_size": 4.7, "mean_absolute_difference_in_changes_between_members_as_percent_of_their_mean_size": 66.4}, "CCSD(T) against ωB97M-V": {"on_each_member's_sign": {"agree": 4, "disagree": 0}, "on_each_pair's_order": {"agree": 4, "disagree": 0, "too_close_to_tell": 2}, "mean_difference": 16.9, "mean_absolute_difference_as_percent_of_the_mean_size": 8.2, "mean_absolute_difference_in_changes_between_members_as_percent_of_their_mean_size": 13.4}}}, {"quantity": "the path's highest free energy above the separate reactants at 25 °C, in kJ/mol", "methods_and_checks": ["Each cluster is a free molecule, whose name gives the bond that breaks after a dash, or as atoms 1 and 2 of its SMILES, and one step's rate isn't a film's etch rate. The functionals' values are def2-TZVPD single points by PySCF 2.15.1, in SMD water unless another continuum is named, on B3LYP-D4's structures, which a learned potential proposed, and with B3LYP-D4's vibrations. Any CCSD(T) is Psi4 1.11's DLPNO, with MP2's correction to the basis limit and ωB97M-V's solvation. The separate reactants are the cluster alone, and the etchant with its waters, each at 1 mol/L but for water, which is pure. Every method's barrier is along the path whose top is the lowest found by ωB97M-V, though it may start from a minimum beside that path, and every method's highest free energy is on that same path, which needn't be the lowest by the other methods. These calculations missed their check against measurements. ωB97M-V's barriers are 13 kJ/mol (17%) off on average for molecules in water, and order 49 of 53 clearly different pairs rightly, but its differences are about as far off as the measured ones are large. Against films' etch rates it's 27 kJ/mol (30%) off for Si, Ge and their compounds, and 44 (54%) too low for metals' oxides. It orders only 24 of 35 clear pairs of films rightly, and wrongly makes nitride faster than silica in dilute HF, and Ge slower than Si in H₂O₂."], "members": [{"member": "no further water molecules", "ωB97M-V": 214.6, "PBE0-D3(BJ)": 209.9, "r²SCAN-D4": 210.3, "LC-ωPBE-D3(BJ)": 232.1, "CCSD(T)": 230.1, "ωB97M-V in C-PCM": 219.3}, {"member": "1 further water molecule", "ωB97M-V": 207.6, "PBE0-D3(BJ)": 201.0, "r²SCAN-D4": 201.2, "LC-ωPBE-D3(BJ)": 222.7, "CCSD(T)": 224.3, "ωB97M-V in C-PCM": 210.1}, {"member": "2 further water molecules", "ωB97M-V": 209.7, "PBE0-D3(BJ)": 201.6, "r²SCAN-D4": 201.7, "LC-ωPBE-D3(BJ)": 224.0, "CCSD(T)": 227.9, "ωB97M-V in C-PCM": 216.2}, {"member": "3 further water molecules", "ωB97M-V": 194.4, "PBE0-D3(BJ)": 195.4, "r²SCAN-D4": 197.2, "LC-ωPBE-D3(BJ)": 207.0, "CCSD(T)": 211.4, "ωB97M-V in C-PCM": 205.0}, {"member": "4 further water molecules", "ωB97M-V": 196.8, "PBE0-D3(BJ)": 198.0, "r²SCAN-D4": 199.5, "LC-ωPBE-D3(BJ)": 209.0, "ωB97M-V in C-PCM": 216.4}, {"member": "6 further water molecules", "ωB97M-V": 191.1, "PBE0-D3(BJ)": 186.6, "r²SCAN-D4": 186.1, "LC-ωPBE-D3(BJ)": 199.1, "ωB97M-V in C-PCM": 204.5}], "agreement": {"margin": 4.0, "all methods": {"on_each_member's_sign": {"agree": 6, "disagree": 0}, "on_each_pair's_order": {"agree": 7, "disagree": 1, "too_close_to_tell": 7}}, "PBE0-D3(BJ) against ωB97M-V": {"on_each_member's_sign": {"agree": 6, "disagree": 0}, "on_each_pair's_order": {"agree": 10, "disagree": 0, "too_close_to_tell": 5}, "mean_difference": -3.62, "mean_absolute_difference_as_percent_of_the_mean_size": 2.1, "mean_absolute_difference_in_changes_between_members_as_percent_of_their_mean_size": 39.9}, "r²SCAN-D4 against ωB97M-V": {"on_each_member's_sign": {"agree": 6, "disagree": 0}, "on_each_pair's_order": {"agree": 9, "disagree": 0, "too_close_to_tell": 6}, "mean_difference": -3.03, "mean_absolute_difference_as_percent_of_the_mean_size": 2.4, "mean_absolute_difference_in_changes_between_members_as_percent_of_their_mean_size": 47.1}, "LC-ωPBE-D3(BJ) against ωB97M-V": {"on_each_member's_sign": {"agree": 6, "disagree": 0}, "on_each_pair's_order": {"agree": 12, "disagree": 0, "too_close_to_tell": 3}, "mean_difference": 13.3, "mean_absolute_difference_as_percent_of_the_mean_size": 6.6, "mean_absolute_difference_in_changes_between_members_as_percent_of_their_mean_size": 33.2}, "ωB97M-V in C-PCM against ωB97M-V": {"on_each_member's_sign": {"agree": 6, "disagree": 0}, "on_each_pair's_order": {"agree": 8, "disagree": 1, "too_close_to_tell": 6}, "mean_difference": 9.55, "mean_absolute_difference_as_percent_of_the_mean_size": 4.7, "mean_absolute_difference_in_changes_between_members_as_percent_of_their_mean_size": 66.4}, "CCSD(T) against ωB97M-V": {"on_each_member's_sign": {"agree": 4, "disagree": 0}, "on_each_pair's_order": {"agree": 4, "disagree": 0, "too_close_to_tell": 2}, "mean_difference": 16.9, "mean_absolute_difference_as_percent_of_the_mean_size": 8.2, "mean_absolute_difference_in_changes_between_members_as_percent_of_their_mean_size": 13.4}}}]}